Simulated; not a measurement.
{"formula": "Sc8GaTe3", "space_group": "Pm", "property": "magnetic ground state among collinear orders", "method": {"name": "r²SCAN", "program": "dft", "known_error": "On metals with no moment on V to Ni or in an f shell in our tests, it told rightly whether a magnet has a net moment or is an antiferromagnet in 4 of 7, gave moments to 7 of 18 that have no magnetic order, and made weak magnets' moments several times too large. Its competing phases and elements may have used any of our builds. Put on one zero, their energies agreed within 0.13 meV per atom in nine of ten, but about one magnetic run in fifty ended in another state."}, "notes": ["The moments are spins alone, and a site's is that within a sphere whose radius is about 0.4 of its atom's shortest bond.", "A label such as Sc2 counts that element's sites, in the structure's order.", "The values with spin–orbit coupling rest on a further run, with no atom moved and the spins started along c. All the others leave it out.", "The polarisation is averaged over about 0.1 eV."], "caution": "Some of these results are doubtful; see the notes after them.", "values": {"magnetic_order": "ferrimagnetic", "kind_of_order_is_decided_in_this_method": false, "net_moment_μB_per_formula_unit": 0.3, "magnetisation_T": 0.012, "site_moments_μB": {"Sc2": 0.05, "Sc6": [-0.01, -0.07], "Sc7": 0.04, "Sc8": [0.07, -0.07], "Sc9": 0.16, "Sc11": 0.06, "Sc12": [0.04, -0.04], "Sc13": 0.05, "Sc14": [0.01, -0.05], "Sc15": [0.0, -0.05], "Sc16": [0.02, -0.02], "Sc17": [0.04, -0.01], "Sc18": [0.05, 0.01], "Sc19": [0.11, -0.11], "Sc20": [0.15, -0.15], "Sc21": 0.06, "Sc22": [0.05, -0.05], "Sc23": 0.16, "Sc24": [0.02, -0.02]}, "spin_polarisation_at_fermi_level_percent": 2, "with_spin_orbit": {"sizes_of_spin_moments_μB": {"Sc": {"from": 0.0, "to": 0.17}}, "net_spin_moment_μB_per_formula_unit": 0.34}, "without_it_on_the_same_k_points": {"sizes_of_spin_moments_μB": {"Sc": {"from": 0.0, "to": 0.17}}, "net_spin_moment_μB_per_formula_unit": 0.34}, "list_of_orders": [{"order": "parallel spins on Sc9 and Sc23 with Sc19 and Sc20 opposed", "energy_meV_per_magnetic_atom": -1.3}, {"order": "the ground state's order (spins opposed in all of the Sc19–Sc19 pairs at 4.00 Å, half of the Sc19–Sc9 pairs at 5.46 Å and none of the Sc23–Sc9 pairs at 8.31 Å)", "energy_meV_per_magnetic_atom": -1.1}, {"order": "parallel spins on Sc9 and Sc23 with Sc6 and Sc8 opposed", "energy_meV_per_magnetic_atom": -1.0}, {"order": "parallel spins", "energy_meV_per_magnetic_atom": 0}]}, "structure": {"cell": {"a": 10.678, "b": 3.996, "c": 19.736, "beta": 90}, "sites": [["Sc", "1a", 0, 0, 0], ["Sc", "1a", 0.0051, 0, 0.4996], ["Sc", "1a", 0.1446, 0, 0.2672], ["Sc", "1a", 0.2859, 0, 0.6099], ["Sc", "1a", 0.3228, 0, 0.409], ["Sc", "1a", 0.3677, 0, 0.8055], ["Sc", "1a", 0.4231, 0, 0.1654], ["Sc", "1a", 0.5927, 0, 0.6648], ["Sc", "1a", 0.628, 0, 0.2943], ["Sc", "1a", 0.6845, 0, 0.9121], ["Sc", "1a", 0.7123, 0, 0.117], ["Sc", "1a", 0.8601, 0, 0.7678], ["Sc", "1b", 0.0812, 0.5, 0.3786], ["Sc", "1b", 0.1263, 0.5, 0.751], ["Sc", "1b", 0.1825, 0.5, 0.1344], ["Sc", "1b", 0.2114, 0.5, 0.9275], ["Sc", "1b", 0.36, 0.5, 0.2768], ["Sc", "1b", 0.5004, 0.5, 0.0471], ["Sc", "1b", 0.5055, 0.5, 0.5433], ["Sc", "1b", 0.6479, 0.5, 0.7805], ["Sc", "1b", 0.7924, 0.5, 0.4272], ["Sc", "1b", 0.8222, 0.5, 0.6354], ["Sc", "1b", 0.8767, 0.5, 0.2501], ["Sc", "1b", 0.9215, 0.5, 0.8804], ["Ga", "1a", 0.1037, 0, 0.8504], ["Ga", "1a", 0.8992, 0, 0.3496], ["Ga", "1b", 0.6051, 0.5, 0.1946], ["Te", "1a", 0.0286, 0, 0.6493], ["Te", "1a", 0.2841, 0, 0.0358], ["Te", "1a", 0.7219, 0, 0.5343], ["Te", "1a", 0.9773, 0, 0.1488], ["Te", "1b", 0.2196, 0.5, 0.5074], ["Te", "1b", 0.3954, 0.5, 0.6979], ["Te", "1b", 0.4792, 0.5, 0.8986], ["Te", "1b", 0.5281, 0.5, 0.3952], ["Te", "1b", 0.7848, 0.5, 0.0106]], "relaxed_in": "r²SCAN", "starting_structure": "a guess, made by putting other elements into another crystal's structure, and relaxing or resizing it with learned potentials"}, "ground_state": {"method": "r²SCAN", "program": "dft", "energy_above_hull_meV_per_atom": 0}, "notes_on_the_results": {"notes": ["By their coarse meshes of k-points, the list's energies can be several meV off.", "The magnetic order is undecided, since the lowest states are too close to rank with confidence. The values are for one of them. Spins are opposed in half of the Sc20–Sc8 pairs at 3.09 Å and in half of the Sc19–Sc8 pairs at 3.26 Å. DFT often gives a metal weak moments that the real one lacks, so this one's may not be real.", "No state is clearly lower than this one, of those found from 11 collinear starts. The list's distances and energies, per magnetic atom, are from rougher runs with fewer k-points, on the structure relaxed from parallel spins. With the full k-points, and relaxed only where that promised a gain, the best other state whose large spins aren't parallel (spins opposed in all of the Sc19–Sc19 pairs at 4.00 Å, half of Sc19–Sc9 at 5.46 Å and none of Sc23–Sc9 at 8.31 Å) lies 0.1 meV per magnetic atom higher. The list leaves out further states, from −0.1 up. One rougher run, whose opposed spins are slight within the atomic spheres, ended 0.3 meV per magnetic atom above parallel spins, and isn't counted among the other states. The atoms that count as magnetic here are 19% of the Sc."]}}